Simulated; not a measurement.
{"formula": "LaPd2PtSi", "space_group": "I4mm", "property": "plasma frequency and Fermi velocity", "method": {"name": "r²SCAN", "program": "The DFT code and BoltzTraP2 26.3.1", "known_error": "In our tests on 28 metals, its plasma frequencies missed the measured ones by 13% in the median and were mostly too high, most of all in the magnets Fe and FeSn, at 1.7 and 2.6 times the measured."}, "notes": ["BoltzTraP2 interpolated the bands from 1237 irreducible k-points. The sums over the Fermi surface are at 300 K, without spin–orbit coupling. The plasma frequency is Drude's, unscreened. All electrons are taken to have one mean free path λ, which isn't calculated. Correlations that make electrons heavier are left out."], "values": {"plasma_frequency_eV": 3.91, "rms_fermi_velocity_1e5_m_per_s": 4.58, "resistivity_times_mean_free_path_1e-16_ohm_m2": 15.6, "lowest_plasma_frequency_eV": 3.52, "highest_plasma_frequency_eV": 4.6, "resistivity_times_mean_free_path_along_best_axis_1e-16_ohm_m2": 12.6, "resistivity_times_mean_free_path_along_worst_axis_1e-16_ohm_m2": 17.7}, "structure": {"cell": {"a": 4.138, "c": 10.933}, "sites": [["La", "2a", 0, 0, 0], ["Pd", "4b", 0, 0.5, 0.2518], ["Pt", "2a", 0, 0, 0.5781], ["Si", "2a", 0, 0, 0.3642]], "relaxed_in": "r²SCAN", "starting_structure": "a guess, made by putting other elements into another crystal's structure, and relaxing or resizing it with learned potentials"}, "ground_state": {"method": "r²SCAN", "program": "dft", "energy_above_hull_meV_per_atom": 0, "magnetic_order": "none"}, "notes_on_the_results": {"notes": ["The plasma frequency is 3.52 eV in the ab plane and 4.60 along c, with a root mean square of 3.91. On their own k-mesh, these sums have 0.52 states per eV and atom at the Fermi level.", "The resistivity times λ is 17.7 × 10⁻¹⁶ Ω m² in the ab plane and 12.6 along c, with a harmonic mean of 15.6."]}, "run_times": {"this_property": ["r²SCAN single point with band energies, 5 runs (5 atoms, 512 k-points): from 14 s (bands at 89 k-points) to 26 s (bands at 320 k-points) on 4 vCPUs (AMD EPYC), summing to 1.9 min.", "r²SCAN single point with band energies, 2 runs (5 atoms, 512 k-points): 16 s (bands at 525 k-points) and 20 s (bands at 1,237 k-points) on 16 vCPUs (AMD EPYC).", "BoltzTraP2, band interpolation and Boltzmann transport, 4 runs (5 atoms, 3 bands): from 6 s (89 irreducible k-points) to 14 s (1,237 irreducible k-points) on 4 vCPUs (AMD EPYC), summing to 33 s.", "Together these used 19 vCPU-minutes."]}}